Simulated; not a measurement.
{"formula": "ScHf4Se8", "space_group": "R-3m", "property": "Bader charges", "method": {"name": "r²SCAN, with Bader's analysis of the density", "program": "our DFT code", "known_error": "In our tests on over 100 crystals, our DFT code's and VASP's mean charges of an element differed by 0.01 e in the median, and by about 0.3 e at most, in perchlorates, where our DFT code's match a calculation with all the electrons."}, "notes": ["Sites are numbered by element in the order of the structure's list, and are given only where an element's atoms differ by 0.05 e or more.", "A Bader charge is not an oxidation state: in a salt it's usually smaller, and in an alloy it also counts how the atoms share the space.", "Our own script averages the atoms' charges, and gives any maximum of the density on a bond between two like atoms of a non-metal or metalloid to those atoms.", "Electrons between the atoms, as in an electride, count as an atom's unless the density has a maximum there.", "The values leave out spin–orbit coupling."], "values": {"mean_charges_e": {"Sc": 1.7, "Hf": 1.95, "Se": -1.19}, "charges_of_unlike_sites_e": {"Hf1": 1.89, "Hf2": 1.96, "Se1": -1.1, "Se2": -1.22}, "mean_basin_volumes_Å3": {"Sc": 11.1, "Hf": 13.6, "Se": 30.3}}, "structure": {"cell": {"a": 7.476, "c": 19.068}, "sites": [["Sc", "3a", 0, 0, 0], ["Hf", "3b", 0, 0, 0.5], ["Hf", "9d", 0.5, 0, 0.5], ["Se", "6c", 0, 0, 0.2482], ["Se", "18h", 0.1642, 0.8358, 0.5846]], "relaxed_in": "r²SCAN", "starting_structure": "a guess, made by putting other elements into another crystal's structure, and relaxing or resizing it with learned potentials"}, "ground_state": {"method": "r²SCAN", "program": "our DFT code", "energy_above_hull_meV_per_atom": 0, "magnetic_order": "none"}, "run_times": {"this_property": ["Our DFT code, r²SCAN single point with Bader charges (13 atoms, 7×7×7 k-mesh): 71 s on 4 vCPUs (AMD EPYC)."]}}